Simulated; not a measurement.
{"formula": "Ra2NpS6", "space_group": "P4_2/nmc", "property": "magnetic ordering temperature, exchange couplings and magnons", "method": {"name": "r²SCAN+rVV10 fit to collinear orders' energies, with a classical Monte Carlo", "program": "The DFT code and UppASD 6.0.2", "known_error": "Our tests had too few crystals with such spins to give its error."}, "notes": ["These values belong to the calculated collinear order, which may well not be the real one, and another order would have others.", "The couplings are from the energies of collinear orders, with the relaxed crystal held. 10 runs were made, in cells of up to 36 atoms. The k-meshes have 18 to 36 points.", "The Curie–Weiss temperature is much rougher than an ordering temperature, and can have the wrong sign where couplings compete.", "With the same couplings, quantum spins S would have mean-field and Curie–Weiss temperatures (S + 1)/S times as large as these classical ones.", "The remaining notes are on the crystal's structure and ground state.", "Nearly all the compounds of Ra from which the hull is built are copies of like elements' compounds, so a missing competing phase is likelier than usual.", "A partly filled 5f shell has several states in r²SCAN, and a calculation can end in one that is up to 0.1 eV per atom above the lowest, with another gap and another ranking of the magnetic orders.", "The ground state's moments on neptunium are the spins alone, without the orbital moments that spin–orbit coupling brings. The real moments on neptunium, and their order, may be quite different, or they may vanish.", "r²SCAN puts the filled 5f levels of neptunium too high and the empty ones too low, so the real gap may be much wider than r²SCAN's.", "r²SCAN+rVV10 can choose the wrong magnetic order, or give one to a crystal that really has none."], "caution": "Some of these results are doubtful; see the notes after them.", "structure": {"origin_choice": 2, "cell": {"a": 5.516, "c": 15.966}, "sites": [["Ra", "4c", 0.75, 0.25, 0.1163], ["Np", "2a", 0.75, 0.25, 0.75], ["S", "4d", 0.25, 0.25, 0.2298], ["S", "8g", 0.25, 0.5623, 0.4139]], "relaxed_in": "r²SCAN+rVV10", "starting_structure": "a guess, made by putting other elements into another crystal's structure, with its cell estimated from like compounds, by learned potentials and a fit to DFT's volumes"}, "values": {"curie_temperature_K": null}, "ground_state": {"method": "r²SCAN+rVV10", "program": "dft", "energy_above_hull_meV_per_atom": 4, "magnetic_order": "ferromagnetic", "kind_of_order_is_decided_in_this_method": false}, "notes_on_the_results": {"notes": ["The fit is too poor for any of the figures below to be given as a value. Such a misfit comes from couplings of more than two spins, from orbitals that are filled differently in different orders, or from longer couplings than could be fitted.", "They are fitted to E = −Σ J e·e over pairs of unit vectors, so a positive J favours parallel spins. There are 3 couplings, out to 8.9 Å, which take in those of longer bonds. Of the couplings, 2 are too small to tell from none, and taken as none. The fit misses the energies by 70 meV per spin, where those energies span 350 meV per spin. The spins are Np 3.0 μB, by the orders' net moments. Spin–orbit coupling is left out, and the functional describes the f moments of Np badly, so what follows may be far from the truth.", "The chief couplings in meV, each with the first atom's number of such neighbours: Np–Np −54.0 (4 at 5.52 Å).", "All of one atom's couplings add up to: Np −216 meV.", "Cooled in UppASD, the model ends in a spiral or canted state, 220 meV per spin below this order. In that state the Np–Np pairs at 5.52 Å that are parallel in this order have a mean cosine of −1.00.", "In a classical Monte Carlo (UppASD) the cooled state orders at 362 K, against 836 K in mean field. That state isn't the collinear order that was calculated. In one direction its order has next to no stiffness, since its layers or chains are hardly coupled or since couplings cancel, and a lone layer or chain of such spins never quite orders. So the Monte Carlo's figure is only an estimate: the temperature at which the order spreads across the finite sample that was simulated, or across one of its layers. Whether and where the real crystal orders would depend on its anisotropy and on quantum fluctuations, which are left out. The Curie–Weiss temperature is −836 K for these classical spins.", "The remaining notes are on the crystal's structure and ground state.", "The magnetic order is undecided, since the lowest states are too close to rank with confidence."]}, "run_times": {"this_property": ["r²SCAN+rVV10 single point, 2 runs (18 atoms, 36 k-points, spin-polarised): 1.9 to 3.8 min each on 4 vCPUs (Intel Xeon).", "r²SCAN+rVV10 single point, 8 runs (36 atoms, spin-polarised): from 89 s (32 k-points) to 21 min (30 k-points) on 16 vCPUs (Intel Xeon), summing to 46 min.", "UppASD, classical Heisenberg Monte Carlo temperature scan with the model's ground state (2 spins and 4 couplings per cell, supercells of some thousands of spins): 49 s on 16 vCPUs (Intel Xeon).", "Together these used 13 vCPU-hours."]}}